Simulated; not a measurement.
{"material": "Pm-3m FeCo(110) on Fd-3m MgAl₂O₄(110)", "family": "metals on semiconductors and insulators", "design": {"substrate": "MgAl2O4", "film": "FeCo", "fit": 1}, "method": "One abrupt interface between two stoichiometric slabs in vacuum, at 0 K, with the film strained to the substrate. Indices are on the axes of each space group's standard setting. Each crystal was relaxed beforehand in r²SCAN+rVV10 in VASP. The learned potential PET-MAD ranked its faces and endings, and with D3 chose the arrangement, and but for magnetic metals and some other magnets set the film's thinning and inner displacements and each slab's far face, which DFT holds as they are. r²SCAN+rVV10 in our DFT code (PAW, 480 eV, dipole correction) relaxed up to 6 Å on each side of the interface, and the same atoms of each slab alone, for up to three pairs of endings. The values are those of the pair with the highest work of separation less the cost of its two cuts, which is the potential's less what the bare slabs gain in DFT. Band edges are those of the unstrained bulk crystals in HSE06, plus any spin–orbit shift from r²SCAN in VASP, lined up by the atoms' potentials in each slab's middle, and followed to the interface along any field there.", "check_against_measurements": {"summary": "The barriers were compared with published measurements on 249 pairs, whatever face was measured and with a pair's two barriers related by its measured gap, and were 0.45 eV off for electrons and 0.53 for holes (root mean square), with the largest misses on wide gaps. Their differences between two substrates under one metal beat predicting none, though for electrons only narrowly without the gaps of over 5 eV, but those between two metals on one substrate didn't: they were 0.44 eV off against 0.38, though 70% of those measured at 0.2 eV or more had the right sign. The works were compared with those of 62 pairs, mostly from liquid drops on ceramics or glass and then raised by 28% (the median by which the solid metals' calculated surface energies exceed their liquids' measured surface tensions), and were 0.76 J/m² too high on average, most of all on nitrides, SiC and diamond, and their differences were worse than predicting none (1.04 against 0.54 J/m²). The dipole is unchecked. Where two metals' barriers were calculated to differ by 0.65 eV or more, the measured difference was typically a third of that, so a ranking of metals is the calculation's, and may not hold in real contacts. The 25 electron barriers that were calculated at 0.6 eV or less, with 1.5 eV or more for holes, were 0.5 eV too low on average. About a fifth of the library was added after this comparison: most of its magnets, ordered alloys and semimetals, every crystal of over 24 atoms, and those with Pr, Nd or a noble gas. Eleven electron barriers with those metals, seven of them Cr's, were then 0.77 eV off, or 0.43 without Cr on BN, which was 2.2 eV too low. Three more were stopped unfinished.", "properties": {"electron barrier": {"bar": "missed, with an error in a change of substrate of 0.63 eV, against a bar of 0.40 and 1.31 for predicting no change", "least_change_taken_as_resolved": "0.65 eV"}, "hole barrier": {"bar": "missed, with an error in a change of substrate of 0.80 eV, against a bar of 0.40 and 1.71 for predicting no change", "least_change_taken_as_resolved": "0.8 eV"}}, "failed": {"a barrier's change between two metals on one substrate": "an error of 0.44 eV, against a bar of 0.40 and 0.38 for predicting no change", "work of separation": "an error in a change of 1.04 J/m², against a bar of 0.45 and 0.54 for predicting no change"}}, "known_limit": "Against measurements of liquid metals on crystals with a gap, this method's works of separation did worse than predicting no change. They are those of ideal, clean faces, and can be many times the measured ones, above all on diamond, SiC and nitrides. Our DFT code often warns that a k-mesh, which is shifted off Γ, lacks the crystal's symmetry. For 107 bulk crystals with that warning, the HSE06 gaps were within 0.1 eV of VASP's. Its effect on the slabs is untested.", "warnings": ["Nothing tests how far the two crystals would react in time, or whether this interface could be grown. Other faces, endings or oxygen contents can give very different values."], "caution": "Some of these results are doubtful; see the notes after them.", "substrate": {"formula": "MgAl2O4", "space_group": "Fd-3m", "lattice_lengths_A": [8.062, 8.062, 8.062], "face": "(110)", "cells_in_the_ending": 1, "outer_planes_before_relaxing": "AlO, O at 0.3 Å, Mg₂Al₂O₄ at 1.6 Å, Al₂O₂ at 2.9 Å (the cut goes through a plane of Al₂O₂, and leaves it partly filled, with AlO)", "on_the_relaxed_bare_face": "each element's outermost atom lies at a depth of 0.0 Å for O, 0.5 Å for Al and 1.3 Å for Mg", "hse06_gap_eV": 7.27, "r2scan_rvv10_gap_without_spin_orbit_coupling_eV": 6.22, "spin_orbit_coupling_included": false, "bare_ionisation_energy_eV": 8.51, "bare_electron_affinity_eV": 1.24}, "film": {"formula": "FeCo", "space_group": "Pm-3m", "lattice_lengths_A": [2.828, 2.828, 2.828], "face": "(110)", "cells_in_the_ending": 1, "outer_planes_before_relaxing": "FeCo, FeCo at 2.0 Å", "on_the_relaxed_bare_face": "each element's outermost atom lies at a depth of 0.0 Å for Fe and 0.1 Å for Co", "note": "The lattice lengths are the unstrained crystal's, and the bare levels the strained film's.", "bare_work_function_eV": 5.0}, "fit": "4 cells of FeCo(110) on 1 of MgAl₂O₄(110), with [001] along [1-10], in 46.0 Å² and 146 atoms; the film is strained by +0.8% and +0.8% in the plane and −0.9% along its normal", "values": {"electron_barrier_eV": 3.25, "hole_barrier_eV": 4.02, "work_of_separation_J_per_m2": 1.44, "shortest_distance_across_A": 1.85, "interface_dipole_eV": 0.52}, "standard_errors": {}, "definitions": {"electron_barrier_eV": "The substrate's conduction edge less the Fermi level.", "hole_barrier_eV": "The Fermi level less the substrate's valence edge.", "work_of_separation_J_per_m2": "The energy to part the interface into two relaxed slabs, with the film still strained.", "shortest_distance_across_A": "The shortest distance between an atom of the substrate and one of the film.", "interface_dipole_eV": "How far joining raises the film's levels against the substrate's, from where a common vacuum level puts them."}, "search": ["the learned potential PET-MAD, with D3's dispersion, relaxed 32 placings, and has a work of separation of 1.74 J/m² for this one", "MgAl₂O₄ ends, before relaxing and in one cell of its face, in AlO, O at 0.3 Å, Mg₂Al₂O₄ at 1.6 Å, Al₂O₂ at 2.9 Å (the cut goes through a plane of Al₂O₂, and leaves it partly filled, with AlO)", "FeCo ends, before relaxing and in one cell of its face, in FeCo, FeCo at 2.0 Å", "the potential has no spin, and was given Cr in place of Fe and Ni in place of Co", "in the search, ferromagnetic FeCo kept its bulk's structure throughout"], "other_endings": [], "bonding": "shortest distance across 1.85 Å (Fe–O, the film's atom first); contacts within 1.17 times their covalent radii and 0.7 Å of both atoms' shortest: Fe–O 4.4 per nm² at 1.85–2.00 Å, Co–Al 4.4 per nm² at 2.66 Å", "structure": {"cell_A": [[5.7, 0.0, 0.0], [0.0, 8.062, 0.0], [0.0, 0.0, 44.8]], "symbols": "O Al O Mg Mg Al Al O O O O O O Al Al O O Mg Mg Al Al O O O O O O Al Al O O Mg Mg Al Al O O O O O O Al Al O O Mg Mg Al Al O O O O O O Al Al O O Mg Mg Al Al O O O O O O Al Al O O Mg Mg Al Al O O O O O O Al Al O O Mg Mg Al Al O O O O O Al O Fe Co Fe Co Fe Co Fe Co Fe Co Fe Co Fe Co Fe Co Fe Co Fe Co Fe Co Fe Co Fe Co Fe Co Fe Co Fe Co Fe Co Fe Co Fe Co Fe Co Fe Co Fe Co Fe Co Fe Co", "substrate_atoms": 98, "positions_from_the_learned_potential_A": [[3.7, 4.55, 6.6], [3.01, 3.0, 6.93], [2.93, 1.2, 6.81], [2.95, 5.98, 7.8], [5.48, 4.13, 7.85], [1.57, 0.89, 8.08], [4.17, 0.88, 8.22], [4.21, 2.74, 8.27], [4.38, 7.2, 8.12], [1.48, 2.97, 7.86], [1.4, 7.17, 8.01], [2.78, 1.15, 9.42], [0.07, 0.91, 9.14], [0.06, 6.99, 9.29], [2.87, 3.04, 9.57], [2.86, 4.9, 9.55], [0.0, 5.12, 9.52], [0.01, 1.99, 10.8], [2.85, 7.97, 10.91], [4.29, 5.06, 10.84], [1.42, 5.05, 10.83], [1.26, 6.92, 10.83], [1.56, 3.14, 10.86], [4.46, 6.94, 10.85], [4.14, 3.13, 10.91], [5.7, 5.15, 12.12], [2.85, 4.93, 12.12], [2.85, 3.02, 12.27], [5.7, 7.05, 12.27], [0.0, 0.9, 12.42], [2.85, 1.12, 12.42], [2.85, 6.05, 13.69], [5.7, 4.03, 13.69], [1.43, 1.01, 13.69], [4.28, 1.01, 13.69], [4.12, 2.91, 13.69], [4.43, 7.16, 13.69], [1.58, 2.91, 13.69], [1.27, 7.16, 13.69], [2.85, 1.12, 14.97], [5.7, 0.9, 14.97], [0.0, 7.05, 15.12], [2.85, 3.02, 15.12], [2.85, 4.93, 15.27], [5.7, 5.15, 15.27], [5.7, 2.02, 16.54], [2.85, 0.0, 16.54], [4.28, 5.04, 16.54], [1.43, 5.04, 16.54], [1.27, 6.95, 16.54], [1.58, 3.13, 16.54], [4.43, 6.95, 16.54], [4.12, 3.13, 16.54], [0.0, 5.15, 17.82], [2.85, 4.93, 17.82], [2.85, 3.02, 17.97], [0.0, 7.05, 17.97], [5.7, 0.9, 18.12], [2.85, 1.12, 18.12], [2.85, 6.05, 19.4], [0.0, 4.03, 19.4], [1.43, 1.01, 19.4], [4.28, 1.01, 19.4], [4.12, 2.91, 19.4], [4.43, 7.16, 19.4], [1.58, 2.91, 19.4], [1.27, 7.16, 19.4], [2.85, 1.12, 20.67], [0.0, 0.9, 20.67], [0.0, 7.05, 20.82], [2.85, 3.02, 20.82], [2.85, 4.93, 20.97], [0.0, 5.15, 20.97], [5.7, 2.02, 22.24], [2.85, 7.99, 22.18], [4.28, 5.05, 22.25], [1.42, 5.05, 22.25], [1.25, 6.93, 22.24], [1.57, 3.14, 22.22], [4.45, 6.93, 22.24], [4.13, 3.15, 22.22], [0.0, 5.11, 23.59], [2.85, 4.93, 23.52], [2.85, 3.06, 23.58], [5.7, 6.99, 23.76], [0.0, 0.98, 23.91], [2.85, 1.16, 23.67], [2.85, 6.12, 25.11], [5.7, 4.0, 25.24], [1.52, 0.93, 24.92], [4.18, 0.93, 24.92], [4.14, 2.84, 25.04], [4.37, 7.23, 24.98], [1.55, 2.84, 25.04], [1.33, 7.24, 24.98], [2.85, 1.06, 26.25], [2.85, 2.99, 26.33], [2.85, 4.8, 26.47], [5.7, 2.99, 38.2], [1.42, 5.0, 38.2], [5.7, 5.0, 36.22], [1.42, 2.99, 36.22], [5.7, 2.99, 34.23], [1.42, 5.0, 34.23], [5.7, 5.0, 32.25], [1.42, 2.99, 32.25], [5.7, 2.99, 30.27], [1.42, 5.0, 30.27], [5.7, 5.0, 28.29], [1.42, 2.99, 28.29], [5.7, 7.02, 38.2], [1.42, 0.97, 38.2], [5.7, 0.97, 36.22], [1.42, 7.02, 36.22], [5.7, 7.02, 34.23], [1.42, 0.97, 34.23], [5.7, 0.97, 32.25], [1.42, 7.02, 32.25], [5.7, 7.02, 30.27], [1.42, 0.97, 30.27], [5.7, 0.97, 28.29], [1.42, 7.02, 28.29], [2.85, 2.99, 38.2], [4.27, 5.0, 38.2], [2.85, 5.0, 36.22], [4.27, 2.99, 36.22], [2.85, 2.99, 34.23], [4.27, 5.0, 34.23], [2.85, 5.0, 32.25], [4.27, 2.99, 32.25], [2.85, 2.99, 30.27], [4.27, 5.0, 30.27], [2.85, 5.0, 28.29], [4.27, 2.99, 28.29], [2.85, 7.02, 38.2], [4.27, 0.97, 38.2], [2.85, 0.97, 36.22], [4.27, 7.02, 36.22], [2.85, 7.02, 34.23], [4.27, 0.97, 34.23], [2.85, 0.97, 32.25], [4.27, 7.02, 32.25], [2.85, 7.02, 30.27], [4.27, 0.97, 30.27], [2.85, 0.97, 28.29], [4.27, 7.02, 28.29]], "relaxed_positions_A": [[3.7, 4.55, 6.6], [3.01, 3.0, 6.93], [2.93, 1.2, 6.81], [2.95, 5.98, 7.8], [5.48, 4.13, 7.85], [1.57, 0.89, 8.08], [4.17, 0.88, 8.22], [4.21, 2.74, 8.27], [4.38, 7.2, 8.12], [1.48, 2.97, 7.86], [1.4, 7.17, 8.01], [2.78, 1.15, 9.42], [0.07, 0.91, 9.14], [0.06, 6.99, 9.29], [2.87, 3.04, 9.57], [2.86, 4.9, 9.55], [0.0, 5.12, 9.52], [0.01, 1.99, 10.8], [2.85, 7.97, 10.91], [4.29, 5.06, 10.84], [1.42, 5.05, 10.83], [1.26, 6.92, 10.83], [1.56, 3.14, 10.86], [4.46, 6.94, 10.85], [4.14, 3.13, 10.91], [5.7, 5.15, 12.12], [2.85, 4.93, 12.12], [2.85, 3.02, 12.27], [5.7, 7.05, 12.27], [0.0, 0.9, 12.42], [2.85, 1.12, 12.42], [2.85, 6.05, 13.69], [5.7, 4.03, 13.69], [1.43, 1.01, 13.69], [4.28, 1.01, 13.69], [4.12, 2.91, 13.69], [4.43, 7.16, 13.69], [1.58, 2.91, 13.69], [1.27, 7.16, 13.69], [2.85, 1.12, 14.97], [5.7, 0.9, 14.97], [0.0, 7.05, 15.12], [2.85, 3.02, 15.12], [2.85, 4.93, 15.27], [5.7, 5.15, 15.27], [5.7, 2.02, 16.54], [2.85, 0.0, 16.54], [4.28, 5.04, 16.54], [1.43, 5.04, 16.54], [1.27, 6.95, 16.54], [1.58, 3.13, 16.54], [4.43, 6.95, 16.54], [4.12, 3.13, 16.54], [0.0, 5.15, 17.82], [2.85, 4.93, 17.82], [2.85, 3.02, 17.97], [0.0, 7.05, 17.97], [5.7, 0.9, 18.12], [2.85, 1.12, 18.12], [2.85, 6.05, 19.4], [0.0, 4.03, 19.4], [1.43, 1.01, 19.4], [4.28, 1.01, 19.4], [4.12, 2.91, 19.4], [4.43, 7.16, 19.4], [1.58, 2.91, 19.4], [1.27, 7.16, 19.4], [2.85, 1.12, 20.67], [0.0, 0.9, 20.67], [0.0, 7.05, 20.82], [2.85, 3.02, 20.82], [2.85, 4.93, 20.97], [0.0, 5.15, 20.97], [5.7, 2.02, 22.25], [2.85, 7.99, 22.19], [4.28, 5.05, 22.25], [1.42, 5.05, 22.25], [1.25, 6.93, 22.25], [1.57, 3.14, 22.23], [4.45, 6.93, 22.25], [4.13, 3.14, 22.23], [-0.0, 5.1, 23.59], [2.85, 4.93, 23.52], [2.85, 3.06, 23.61], [5.7, 7.0, 23.77], [0.0, 0.96, 23.9], [2.85, 1.16, 23.67], [2.85, 6.11, 25.12], [5.7, 4.01, 25.24], [1.53, 0.93, 24.92], [4.17, 0.93, 24.92], [4.15, 2.84, 25.05], [4.37, 7.23, 25.0], [1.55, 2.84, 25.06], [1.33, 7.23, 25.0], [2.85, 1.07, 26.26], [2.85, 2.99, 26.36], [2.89, 4.77, 26.47], [5.7, 3.03, 38.38], [1.42, 5.04, 38.38], [5.7, 5.04, 36.4], [1.42, 3.03, 36.4], [5.7, 3.03, 34.42], [1.42, 5.04, 34.42], [5.7, 5.05, 32.43], [1.42, 3.03, 32.45], [5.7, 3.02, 30.49], [1.43, 5.04, 30.46], [5.7, 5.02, 28.54], [1.36, 3.01, 28.57], [5.7, 7.06, 38.38], [1.42, 1.01, 38.38], [5.7, 1.01, 36.4], [1.42, 7.06, 36.4], [5.7, 7.06, 34.42], [1.42, 1.01, 34.42], [5.7, 1.01, 32.42], [1.42, 7.06, 32.43], [5.7, 7.06, 30.43], [1.44, 1.01, 30.44], [5.7, 1.03, 28.49], [1.4, 7.06, 28.53], [2.85, 3.03, 38.38], [4.27, 5.04, 38.38], [2.85, 5.04, 36.4], [4.27, 3.03, 36.4], [2.85, 3.03, 34.42], [4.27, 5.04, 34.42], [2.85, 5.05, 32.44], [4.27, 3.03, 32.45], [2.85, 3.02, 30.43], [4.26, 5.04, 30.46], [2.84, 5.04, 28.3], [4.33, 3.01, 28.57], [2.85, 7.06, 38.38], [4.27, 1.01, 38.38], [2.85, 1.01, 36.4], [4.27, 7.06, 36.4], [2.85, 7.06, 34.42], [4.27, 1.01, 34.42], [2.85, 1.01, 32.43], [4.27, 7.06, 32.43], [2.85, 7.05, 30.4], [4.25, 1.01, 30.44], [2.84, 1.01, 28.25], [4.29, 7.06, 28.53]], "largest_force_eV_per_A": 0.027}, "notes_on_the_results": {"warnings": ["MgAl₂O₄'s bare levels, and so the dipole, are those of its partly filled plane, and may be far from a real surface's. So may the line-up, where the crystals hardly bond."]}, "run_times": ["structure search with the learned potential PET-MAD and D3 (146 atoms): 353 s on 16 vCPUs (AMD EPYC).", "r²SCAN+rVV10 potentials and edges of a bulk crystal in our DFT code (14 atoms): 4 s on 16 vCPUs (AMD EPYC).", "HSE06 band edges of a bulk crystal in our DFT code (14 atoms): 11 s on 16 vCPUs (Intel Xeon).", "r²SCAN+rVV10 relaxation of a slab in our DFT code, 3 runs (48 to 146 atoms): 55 to 1,751 s each on 16 vCPUs (AMD EPYC).", "r²SCAN+rVV10 single point of a slab in our DFT code, 3 runs (48 to 146 atoms): 35 to 535 s each on 16 vCPUs (AMD EPYC)."]}